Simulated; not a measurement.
{"reaction": "IrH(CO)4 + N2H4 → Ir(NH2NH)(CO)4 + H2", "what": "Protolysis in the gas: the NH2NH of N2H4 takes the place of H on Ir, and that leaves with its H.", "about": "One reaction of two uncharged molecules in the gas. The first is a precursor for atomic layer or chemical vapour deposition, a fragment of one or the product of its earlier exchanges, and the other a co-reactant, etchant, by-product or radical that it may meet. Such reactions run where doses overlap, and are only analogues of those on a surface. The reaction was listed by rule, so the same pair may react faster in another way, and its molecules may never have been made. Each is taken as a monomer, though some, such as BH3 and many of Al's, dimerise. Formulas show which atoms are joined, and no multiple bonds.", "method": {"program": "PySCF 2.15.1, in Gaussian basis sets with density fitting. Elements beyond Kr have scalar-relativistic core potentials, and lighter ones no relativity.", "search": "The learned potential OrbMol-v2 searched each molecule's shapes, conformers and spins. It sought the path from random guesses with the bonds half made, and by drawing the free molecules together, and followed each saddle down on both sides. Isomers of one complex are taken to interconvert freely.", "structures": "The lowest few forms of each molecule and the lowest path's saddles were relaxed in ωB97X-D3(BJ), in def2-TZVP with def2-SVP on C and H. So were that path's intermediates, and the reactants' complex and the deepest one where the potential binds them by over 34 kJ/mol, in one whole spin. That functional also gave the harmonic vibrations (by finite differences), the dipoles, the Mayer bond orders and the Hirshfeld charges, whose free atoms are spherical, spin-restricted Hartree–Fock ones.", "energies": "Single points on those structures in def2-TZVPD, with no counterpoise correction. ωB97M-V is the main method, and each molecule has the spin that is lowest in it. Open shells are unrestricted, and so is a singlet saddle, pair's complex or molecule with a partly filled d shell, where ωB97X-D3(BJ) finds that lower. Those states were tested for stability only in that functional, from which the others start. The d⁰ molecules of Cr, Ru and Os were tested too, unless a doubt says otherwise, but are taken as open shells only where all four functionals prefer that by 8 kJ/mol or more, since exact exchange favours it. Other singlet molecules are restricted and untested. r²SCAN has no exact exchange, and usually puts barriers too low. Spin–orbit coupling is left out, but for the levels of free O, OH and halogen atoms, which are from separate first-order PBE0 runs in our DFT code.", "CCSD(T)": "On restricted Hartree–Fock orbitals with a frozen core, in def2-TZVPP, plus MP2's change on going to def2-QZVPP. It isn't extrapolated to a complete basis. Transition metals' outer s and p shells, and the d shells of Ga to Br and In to I, are correlated in these valence bases with no counterpoise correction, which overbinds their saddles and complexes (by up to 26 kJ/mol, or 39%, in a few tests in MP2).", "thermal_terms": "Ideal gases at 1 bar, of rigid rotors with unscaled harmonic vibrations, each in one conformer. The entropy of modes under about 100 cm⁻¹ is damped by Grimme's formula. All the methods share these terms."}, "known_errors": ["Against measurements on small molecules, ωB97M-V missed three of our five marks. Its reaction enthalpies are off by 7 kJ/mol on average (8%) in 27 cases with no transition metal, which passed, and by 20 (24%) in 14 with one, which missed. Its 16 rates of abstraction are off threefold on average, which passed. Its 12 other rates are off twentyfold, and their changes between like cases by 106%, which missed. The worst are its only two of transition metals: Ti(NMe2)4 with NH3 is ten million times too slow, for no known reason, and Fe(CO)4 with H2, which changes spin, 20,000 times too fast. Its 20 activation energies are off by 7 kJ/mol (42%), which missed. In that order CCSD(T), which lacks that Ti case, is off by 6%, 16%, elevenfold, eightfold and 21%. Four more cases have no calculated rate. Nearly all the rates are of silanes and germanes, and none is of Mo, W, Ru, Rh or Ir, nor of an exchange between centres, a silylation, an addition to an oxo or a transfer of O.", "In 47 random cases with a rate, most of them small, a separate search from other random starts gave one over ten times higher in 1 (2%), by 300,000 times, and over ten times lower in 2.", "DFT refines only the potential's lowest saddle for a stage, unless that fails. "], "molecules": {"IrH(CO)4": {"spin": "singlet", "reacting_bonds": ["Ir–H 1.62 Å, order 0.76"], "charges_e": ["Ir -0.02"], "dipole_D": 0.79, "symmetry_number": 3}, "N2H4": {"spin": "singlet", "reacting_bonds": ["H–N 1.02 Å, order 0.99"], "dipole_D": 2.04, "symmetry_number": 2}, "Ir(NH2NH)(CO)4": {"spin": "singlet", "reacting_bonds": ["Ir–N 2.08 Å, order 0.71; summed over that group's 2 donor atoms, 0.75"], "charges_e": ["Ir +0.07"], "dipole_D": 1.07, "symmetry_number": 1}, "H2": {"spin": "singlet", "reacting_bonds": ["H–H 0.76 Å, order 1.00"], "dipole_D": 0.0, "symmetry_number": 2}}, "reaction_enthalpy_at_298_K_kJ_mol": {"ωB97M-V": 104.5, "PW6B95-D3(BJ)": 100.6, "PBE0-D3(BJ)": 106.6, "r²SCAN-D4": 92.3, "CCSD(T)": 96.3, "range": "14.3 kJ/mol, 14% of their mean size", "signs": "agree"}, "of_which_zero_point_kJ_mol": -21.8, "reaction_entropy_at_298_K_J_mol_K": -35.4, "ωB97M-V_reaction_free_energy_at_1_bar_kJ_mol": {"100 °C": 117.9, "200 °C": 121.3, "300 °C": 124.4, "400 °C": 127.2}, "paths": [{"whole_spin": "singlet", "tries": 332, "path": "None was found, which doesn't show that the reaction is slow."}], "doubts": ["Some of these results are doubtful; see the notes after them."], "notes_on_the_results": {"doubts": ["In ωB97X-D3(BJ) Ir(NH2NH)(CO)4 has a singlet form at least 66 kJ/mol lower, in which a new C–N bond has formed, so it may not last."]}, "run_times": ["search over shapes, conformers and spins, with the learned potential OrbMol-v2, 4 runs (2 to 14 atoms): 12 to 85 s each on 4 vCPUs (AMD EPYC, Intel Xeon).", "ωB97X-D3(BJ) relaxations and vibrations, and single points in four functionals, in PySCF (10 atoms): 663 s on 8 vCPUs (AMD EPYC).", "ωB97X-D3(BJ) relaxations and vibrations, and single points in four functionals, in PySCF, 2 runs (2 to 6 atoms): 8 to 35 s each on 4 vCPUs (AMD EPYC).", "ωB97X-D3(BJ) relaxations and vibrations, and single points in four functionals, in PySCF (14 atoms): 1,617 s on 16 vCPUs (AMD EPYC).", "search for a reaction's path, with the learned potential OrbMol-v2, 3 runs (16 atoms): 612 to 975 s each on 16 vCPUs (AMD EPYC).", "CCSD(T) in a triple-zeta basis, and MP2 in that and a quadruple-zeta one, in PySCF (10 atoms): 3,558 s on 16 vCPUs (AMD EPYC).", "CCSD(T) in a triple-zeta basis, and MP2 in that and a quadruple-zeta one, in PySCF, 2 runs (2 to 6 atoms): 4 to 22 s each on 4 vCPUs (AMD EPYC).", "CCSD(T) in a triple-zeta basis, and MP2 in that and a quadruple-zeta one, in PySCF (14 atoms): 6,099 s on 32 vCPUs (AMD EPYC)."]}